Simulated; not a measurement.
{"material": "perovskite BaTiO₃ with 1 Ba vacancy and 1 O vacancy in 8 formula units, in the lowest arrangement found, stress-free", "wanted": "its energy against competing phases", "series": ["perovskite ATiO₃ with 1 A vacancy and 1 O vacancy in 8 formula units, in the lowest arrangement found, stress-free: A changes", "perovskite BaMO₃ with 1 Ba vacancy and 1 O vacancy in 8 formula units, in the lowest arrangement found, stress-free: M changes"], "method": "Plane-wave PAW DFT in VASP 6.6.1 (a patched build, r10), at 0 K and without spin, in a neutral periodic cell, Ba₇Ti₈O₂₃. It has a cutoff of 600 eV, mostly the GW potentials, a correction for Pulay stress, and 8 k-points, moved a quarter of a step off Γ. The learned potential PET-MAD relaxed all 2 distinct arrangements of the added and missing atoms. It then searched for distortions from 35 shaken starts, and PBEsol relaxed its lowest 3 minima and went on from the lowest. Each functional relaxed the atoms and the lattice itself, and went on downhill wherever a vibration at Γ was unstable, alone or with a strain, whose stiffness was taken from the learned potential. So only distortions with this cell's period were tried. PBEsol then relaxed the cell again from forms in which some or all of its oppositely polarised chains of octahedra were made parallel. None ended in another form of this phase that was clearly lower. Each other phase has its own search and relaxations, in a cell and on a k-mesh of its own. HSE06's energies are for the r²SCAN+rVV10 structures, as PBEsol's on a fine k-mesh plus the hybrid's change from it on a coarse one.", "definitions": "A formula unit is that of the undoped host, BaTiO₃, with its share of any added or missing atoms. Energies have no zero-point or thermal part, and no surfaces. A cell's framework is the bonds of the cations on Ti's sites, up to 1.3 times each one's mean length. The cell counts as its phase while it keeps most of the ideal framework's bonds, gains few others, and keeps roughly its shape, so it may be tilted, distorted, or rebuilt around a dopant. Coordinations are Hoppe's effective ones. Other compounds of these elements, which weren't tried, may lie lower.", "known_errors": ["These energies have no check against measurements for such oxides.", "In four cases, finer k-meshes moved these energies by up to 1.5 meV per formula unit (6% of that difference), and HSE06's by up to 4 meV (1% of that one).", "A doped cell is one arrangement, and not an average over them. So the arrangement, and the cell's shape, can decide the sign of a change, and of a trend with the share.", "The learned potential slightly favours polar forms. Of the first 135 cells that were searched again from another seed, two ended lower, by 1 and 4 meV per formula unit. "], "a_formula_unit_could_split_into": {"perovskite BaTiO₃": 0.875, "rutile TiO₂": 0.125}, "its energy over the compounds into which it could split, in meV per formula unit": {"r²SCAN+rVV10": 404.5, "PBEsol": 330.3, "LDA": 370.6, "HSE06": 331.6, "methods_agree_on_the_sign": "yes"}, "each_phase_in_r²SCAN+rVV10": {"perovskite": {"space_group": "Cm", "a_b_c_A": [3.949, 3.949, 4.093], "volume_per_formula_unit_A3": 63.83, "mean_bond_A_and_coordination": {"Ba": [2.807, 11.2], "Ti": [1.928, 4.8]}, "framework's_bonds": {"ideal": 46, "lost": 0, "new": 0}, "largest_shift_from_an_ideal_site_A": 0.27, "HSE06_gap_eV": 3.59}, "perovskite BaTiO₃": {"space_group": "R3m", "a_b_c_A": [4.005, 4.005, 4.007], "volume_per_formula_unit_A3": 64.27, "mean_bond_A_and_coordination": {"Ba": [2.829, 11.9], "Ti": [1.952, 5.1]}, "framework's_bonds": {"ideal": 24, "lost": 0, "new": 0}, "largest_shift_from_an_ideal_site_A": 0.19, "HSE06_gap_eV": 3.87}, "rutile TiO₂": {"space_group": "P4_2/mnm", "a_b_c_A": [4.584, 4.584, 2.951], "volume_per_formula_unit_A3": 31.0, "mean_bond_A_and_coordination": {"Ti": [1.954, 6.0]}, "framework's_bonds": {"ideal": 48, "lost": 0, "new": 0}, "largest_shift_from_an_ideal_site_A": 0.0, "HSE06_gap_eV": 3.4}}, "run_times": ["a search with the learned potential PET-MAD, 3 runs (20 to 38 atoms): 63 to 399 s each on 16 vCPUs (AMD EPYC).", "PBEsol relaxation in VASP, 16 runs (38 atoms): 348 to 1,370 s each on 32 vCPUs (AMD EPYC, Intel Xeon).", "PBEsol forces on displaced atoms in VASP, 7 runs (38 atoms): 1,433 to 2,827 s each on 32 vCPUs (AMD EPYC, Intel Xeon).", "r²SCAN+rVV10 relaxation in VASP, 2 runs (38 atoms): 991 to 1,783 s each on 32 vCPUs (AMD EPYC).", "PBEsol permittivity and Born charges by perturbation theory in VASP, 2 runs (38 atoms): 1,284 to 2,505 s each on 32 vCPUs (AMD EPYC).", "r²SCAN+rVV10 forces on displaced atoms in VASP, 7 runs (38 atoms): 763 to 2,279 s each on 32 vCPUs (AMD EPYC, Intel Xeon).", "r²SCAN+rVV10 relaxation under constant forces in VASP, 9 runs (38 atoms): 1,299 to 2,238 s each on 32 vCPUs (AMD EPYC, Intel Xeon).", "PBEsol relaxation under constant forces in VASP, 3 runs (38 atoms): 295 to 1,208 s each on 32 vCPUs (AMD EPYC).", "LDA relaxation in VASP, 2 runs (38 atoms): 493 to 1,315 s each on 32 vCPUs (AMD EPYC).", "LDA forces on displaced atoms in VASP, 4 runs (38 atoms): 620 to 1,959 s each on 32 vCPUs (AMD EPYC).", "LDA permittivity and Born charges by perturbation theory in VASP (38 atoms): 1,964 s on 32 vCPUs (Intel Xeon).", "LDA relaxation under constant forces in VASP, 3 runs (38 atoms): 308 to 1,349 s each on 32 vCPUs (AMD EPYC, Intel Xeon).", "r²SCAN+rVV10 levels on a fine mesh in VASP (38 atoms): 1,043 s on 32 vCPUs (AMD EPYC).", "PBEsol levels on a fine mesh in VASP, 2 runs (38 atoms): 585 to 634 s each on 32 vCPUs (AMD EPYC).", "LDA levels on a fine mesh in VASP (38 atoms): 647 s on 32 vCPUs (AMD EPYC).", "HSE06 single point in VASP, 3 runs (20 to 38 atoms): 410 to 1,093 s each on 32 vCPUs (AMD EPYC).", "dielectric-dependent hybrid single point in VASP (38 atoms): 916 s on 32 vCPUs (AMD EPYC).", "PBEsol relaxation in VASP, 8 runs (20 to 24 atoms): 166 to 577 s each on 16 vCPUs (AMD EPYC, Intel Xeon).", "PBEsol forces on displaced atoms in VASP, 10 runs (20 to 24 atoms): 512 to 931 s each on 16 vCPUs (AMD EPYC, Intel Xeon).", "r²SCAN+rVV10 relaxation in VASP, 2 runs (20 to 24 atoms): 628 to 1,492 s each on 16 vCPUs (AMD EPYC).", "PBEsol permittivity and Born charges by perturbation theory in VASP, 2 runs (20 to 24 atoms): 1,120 to 1,226 s each on 16 vCPUs (AMD EPYC, Intel Xeon).", "r²SCAN+rVV10 forces on displaced atoms in VASP, 4 runs (20 to 24 atoms): 716 to 859 s each on 16 vCPUs (AMD EPYC, Intel Xeon).", "LDA relaxation in VASP, 2 runs (20 to 24 atoms): 174 to 877 s each on 16 vCPUs (AMD EPYC, Intel Xeon).", "LDA forces on displaced atoms in VASP, 2 runs (20 to 24 atoms): 286 to 547 s each on 16 vCPUs (AMD EPYC, Intel Xeon).", "PBEsol levels on a fine mesh in VASP, 2 runs (20 to 24 atoms): 291 to 295 s each on 16 vCPUs (AMD EPYC)."]}